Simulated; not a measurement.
{"material": "P-31m CdAs₂O₆(10-10) on P6₃/mmc SrIn₂P₂(0001)", "family": "junctions of semiconductors and insulators", "design": {"substrate": "SrIn2P2", "film": "CdAs2O6", "fit": 1}, "method": "One abrupt interface between two stoichiometric slabs in vacuum, at 0 K, with the film strained to the substrate. Indices are on the axes of each space group's standard setting. Each crystal was relaxed beforehand in r²SCAN+rVV10 in VASP. The learned potential PET-MAD ranked its faces and endings, and with D3 chose the arrangement, and but for magnetic metals and some other magnets set the film's thinning and inner displacements and each slab's far face, which DFT holds as they are. r²SCAN+rVV10 in our DFT code (PAW, 480 eV, dipole correction) relaxed up to 6 Å on each side of the interface, and the same atoms of each slab alone, for up to three pairs of endings. The values are those of the pair with the highest work of separation less the cost of its two cuts, which is the potential's less what the bare slabs gain in DFT. Band edges are those of the unstrained bulk crystals in HSE06, plus any spin–orbit shift from r²SCAN in VASP, lined up by the atoms' potentials in each slab's middle, and followed to the interface along any field there.", "check_against_measurements": {"summary": "The valence offsets were compared with published measurements on 103 pairs, whatever face was measured, and the conduction offsets on 40, many of them derived from measured gaps. They were 0.91 and 0.93 eV off (root mean square). Half of the valence offsets were within 0.38 eV, but 19 missed by over 1 eV, and the worst by 3.9 eV. Sorted afterwards, those with a face that is said to be made neutral by a partly filled plane, or with a warning of a field, did no better than predicting no change, and those with a gap of over 6 eV were about 1.2 eV off. The work and the dipole are unchecked. About a fifth of the library was added after this comparison: most of its magnets, ordered alloys and semimetals, every crystal of over 24 atoms, and those with Pr, Nd or a noble gas.", "properties": {"valence offset": {"bar": "missed, with a mean error in a change of 0.92 eV, against a bar of 0.35 and 1.76 for predicting no change", "least_change_taken_as_resolved": "0.95 eV"}, "conduction offset": {"bar": "missed, with a mean error in a change of 0.70 eV, against a bar of 0.35 and 1.42 for predicting no change", "least_change_taken_as_resolved": "0.95 eV"}}}, "warnings": ["Nothing tests how far the two crystals would react in time, or whether this interface could be grown. Other faces, endings or oxygen contents can give very different values."], "caution": "Some of these results are doubtful; see the notes after them.", "substrate": {"formula": "SrIn2P2", "space_group": "P6_3/mmc", "lattice_lengths_A": [4.108, 4.108, 17.88], "face": "(0001)", "cells_in_the_ending": 1, "outer_planes_before_relaxing": "In, P at 1.1 Å", "on_the_relaxed_bare_face": "each element's outermost atom lies at a depth of 0.0 Å for In, 1.6 Å for P and 3.7 Å for Sr", "hse06_gap_eV": 1.0, "r2scan_rvv10_gap_without_spin_orbit_coupling_eV": 0.78, "spin_orbit_coupling_included": true, "bare_ionisation_energy_eV": 4.66, "bare_electron_affinity_eV": 3.66}, "film": {"formula": "CdAs2O6", "space_group": "P-31m", "lattice_lengths_A": [4.844, 4.844, 4.877], "face": "(10-10)", "cells_in_the_ending": 1, "outer_planes_before_relaxing": "AsO₂, CdO₂ at 1.6 Å, AsO₂ at 3.1 Å", "on_the_relaxed_bare_face": "each element's outermost atom lies at a depth of 0.0 Å for O, 1.1 Å for As and 2.1 Å for Cd", "note": "The lattice lengths are the unstrained crystal's, and the bare levels the strained film's.", "hse06_gap_eV": 4.22, "r2scan_rvv10_gap_without_spin_orbit_coupling_eV": 3.05, "spin_orbit_coupling_included": true, "bare_ionisation_energy_eV": 10.66, "bare_electron_affinity_eV": 6.44}, "fit": "3 cells of CdAs₂O₆(10-10) on 5 of SrIn₂P₂(0001), with [1-21-3] along [1-100], in 73.1 Å² and 210 atoms; the film is strained by +3.5% and −0.4% in the plane and −0.7% along its normal", "values": {"valence_offset_eV": -3.19, "conduction_offset_eV": 0.03, "work_of_separation_J_per_m2": 2.05, "shortest_distance_across_A": 2.07, "interface_dipole_eV": 2.8, "alignment": "between types I and II, as the two conduction edges are nearly level"}, "standard_errors": {"valence_offset_eV": 0.2, "conduction_offset_eV": 0.2, "interface_dipole_eV": 0.2}, "definitions": {"valence_offset_eV": "The film's valence edge less the substrate's.", "conduction_offset_eV": "The film's conduction edge less the substrate's.", "work_of_separation_J_per_m2": "The energy to part the interface into two relaxed slabs, with the film still strained.", "shortest_distance_across_A": "The shortest distance between an atom of the substrate and one of the film.", "interface_dipole_eV": "How far joining raises the film's levels against the substrate's, from where a common vacuum level puts them.", "standard_errors": "Rough allowances for tied endings, a field in a slab, charge in r²SCAN's bands or a semimetal's gap on the k-mesh. They aren't statistical, and leave out the method's own error."}, "search": ["the learned potential PET-MAD, with D3's dispersion, relaxed 32 placings, and has a work of separation of 2.18 J/m² for this one", "SrIn₂P₂ ends, before relaxing and in one cell of its face, in In, P at 1.1 Å", "CdAs₂O₆ ends, before relaxing and in one cell of its face, in AsO₂, CdO₂ at 1.6 Å, AsO₂ at 3.1 Å"], "other_endings": [], "bonding": "shortest distance across 2.07 Å (O–In, the film's atom first); contacts within 1.17 times their covalent radii and 0.7 Å of both atoms' shortest: O–In 9.6 per nm² at 2.07–2.38 Å", "structure": {"cell_A": [[0.0, 7.115, 0.0], [-10.269, -3.557, 0.0], [0.0, 0.0, 60.48]], "symbols": "In P Sr P In In P Sr P In In P Sr P In In P Sr P In In P Sr P In In P Sr P In In P Sr P In In P Sr P In In P Sr P In In P Sr P In In P Sr P In In P Sr P In In P Sr P In In P Sr P In In P Sr P In O O As Cd O O As O O O O As Cd O O As O O O O As Cd O O As O O O O As Cd O O As O O O O As Cd O O As O O O O As Cd O O As O O O O As Cd O O As O O O O As Cd O O As O O O O As Cd O O As O O O O As Cd O O As O O O O As Cd O O As O O O O As Cd O O As O O O O As Cd O O As O O O O As Cd O O As O O O O As Cd O O As O O", "substrate_atoms": 75, "positions_from_the_learned_potential_A": [[-6.16, 1.19, 7.04], [-8.22, 2.37, 8.25], [-8.21, 0.0, 10.17], [-6.16, 1.19, 12.16], [-8.22, 2.37, 13.29], [-8.22, 2.37, 16.07], [-6.16, 1.19, 17.21], [-8.22, -0.0, 19.15], [-8.22, 2.37, 21.1], [-6.16, 1.19, 22.23], [-6.16, 1.19, 25.01], [-8.22, 2.37, 26.15], [-8.16, 0.02, 28.04], [-6.21, 1.26, 30.34], [-8.41, 2.43, 31.32], [-2.05, 1.19, 7.04], [-4.11, 2.37, 8.25], [-4.11, 0.0, 10.17], [-2.05, 1.19, 12.16], [-4.11, 2.37, 13.29], [-4.11, 2.37, 16.07], [-2.05, 1.19, 17.21], [-4.11, -0.0, 19.15], [-4.11, 2.37, 21.1], [-2.05, 1.19, 22.23], [-2.05, 1.19, 25.01], [-4.11, 2.37, 26.15], [-4.12, -0.01, 28.16], [-2.14, 1.17, 30.16], [-4.09, 2.57, 31.41], [-4.11, 4.74, 7.04], [-6.16, -1.18, 8.25], [-6.16, 3.56, 10.17], [-4.11, 4.74, 12.16], [-6.16, -1.19, 13.29], [-6.16, -1.19, 16.07], [-4.11, 4.74, 17.21], [-6.16, 3.56, 19.15], [-6.16, -1.19, 21.1], [-4.11, 4.74, 22.23], [-4.11, 4.74, 25.01], [-6.16, -1.19, 26.15], [-6.12, 3.54, 28.12], [-4.02, 4.83, 30.2], [-6.2, -1.18, 31.05], [-8.22, -2.37, 7.04], [0.0, 2.37, 8.25], [-10.27, -3.56, 10.17], [-8.22, -2.37, 12.16], [0.0, 2.37, 13.29], [0.0, 2.37, 16.07], [-8.22, -2.37, 17.21], [0.0, 0.0, 19.15], [0.0, 2.37, 21.1], [-8.22, -2.37, 22.23], [-8.22, -2.37, 25.01], [0.0, 2.37, 26.15], [-0.02, 0.0, 27.99], [-8.19, -2.43, 29.89], [-10.24, -1.19, 30.66], [-0.0, 4.74, 7.04], [-2.05, 5.93, 8.25], [-2.05, 3.56, 10.17], [0.0, 4.74, 12.16], [-2.05, 5.93, 13.29], [-2.05, 5.93, 16.07], [0.0, 4.74, 17.21], [-2.05, 3.56, 19.15], [-2.05, 5.93, 21.1], [0.0, 4.74, 22.23], [0.0, 4.74, 25.01], [-2.05, 5.93, 26.15], [-2.12, 3.57, 28.08], [-10.24, 1.18, 29.78], [-1.52, 6.06, 31.37], [-5.52, -0.75, 53.44], [-2.47, 6.07, 53.42], [-4.0, -0.89, 52.82], [-7.43, -0.89, 51.84], [-3.78, 0.32, 51.51], [-4.23, 5.01, 51.51], [-4.01, -0.89, 50.11], [-2.2, 5.84, 50.01], [-5.81, -0.51, 50.01], [-4.09, 4.85, 48.93], [-3.92, 0.49, 48.93], [-2.3, 4.45, 48.8], [-5.72, 4.44, 47.4], [-1.99, 5.6, 47.4], [-6.02, -0.27, 47.41], [-5.72, 0.89, 46.01], [-3.92, 0.5, 45.84], [-4.1, 4.84, 45.84], [-5.81, -0.49, 44.8], [-2.21, 5.84, 44.81], [-4.01, -0.89, 44.63], [-7.43, -0.89, 43.24], [-3.71, 0.26, 43.24], [-4.31, 5.07, 43.24], [-4.01, -0.89, 41.85], [-2.21, 5.84, 41.67], [-5.81, -0.5, 41.68], [-4.1, 4.84, 40.63], [-3.92, 0.5, 40.64], [-2.3, 4.44, 40.47], [-5.72, 4.44, 39.07], [-1.99, 5.6, 39.07], [-6.02, -0.27, 39.08], [-5.75, 0.9, 37.7], [-3.91, 0.51, 37.55], [-4.1, 4.84, 37.49], [-5.78, -0.48, 36.48], [-2.18, 5.83, 36.46], [-3.97, -0.84, 36.35], [-4.05, 2.8, 35.07], [-3.72, 0.42, 34.98], [-4.27, 5.18, 34.9], [-3.95, -0.72, 33.59], [-2.28, 5.99, 33.3], [-6.72, -1.69, 33.03], [-2.09, 2.81, 53.44], [-9.31, -1.04, 53.42], [-0.57, 2.66, 52.82], [-4.0, 2.67, 51.84], [-0.36, 3.88, 51.51], [-0.81, 1.45, 51.51], [-0.58, 2.67, 50.11], [-9.05, -1.27, 50.01], [-2.39, 3.05, 50.01], [-0.67, 1.29, 48.93], [-0.5, 4.05, 48.93], [-9.14, -2.67, 48.8], [-2.3, 0.89, 47.4], [-8.84, -1.51, 47.4], [-2.6, 3.29, 47.41], [-2.3, 4.44, 46.01], [-0.5, 4.06, 45.84], [-0.68, 1.28, 45.84], [-2.39, 3.06, 44.8], [-9.06, -1.28, 44.81], [-0.59, 2.67, 44.63], [-4.01, 2.66, 43.24], [-0.28, 3.82, 43.24], [-0.89, 1.51, 43.24], [-0.59, 2.66, 41.85], [-9.06, -1.28, 41.67], [-2.39, 3.06, 41.68], [-0.68, 1.29, 40.63], [-0.5, 4.06, 40.64], [-9.15, -2.67, 40.47], [-2.3, 0.89, 39.07], [-8.84, -1.51, 39.07], [-2.6, 3.29, 39.08], [-2.3, 4.47, 37.7], [-0.49, 4.06, 37.52], [-0.66, 1.26, 37.55], [-2.38, 3.04, 36.51], [-9.09, -1.29, 36.43], [-0.59, 2.64, 36.43], [-0.41, 6.17, 34.72], [-0.43, 3.82, 34.91], [-0.92, 1.42, 34.97], [-0.94, 2.64, 33.74], [-9.92, -1.06, 32.7], [-2.49, 2.83, 33.14], [-8.94, 2.81, 53.44], [-5.89, 2.51, 53.42], [-7.42, 2.66, 52.82], [-0.58, 6.22, 51.84], [-7.2, 3.88, 51.51], [-7.65, 1.45, 51.51], [-7.43, 2.67, 50.11], [-5.63, 2.29, 50.01], [-9.24, 3.05, 50.01], [-7.52, 1.29, 48.93], [-7.35, 4.05, 48.93], [-5.72, 0.89, 48.8], [-9.14, 0.89, 47.4], [-5.42, 2.04, 47.4], [-9.45, 3.29, 47.41], [-9.15, -2.67, 46.01], [-7.34, 4.06, 45.84], [-7.52, 1.28, 45.84], [-9.23, 3.06, 44.8], [-5.63, 2.28, 44.81], [-7.44, 2.67, 44.63], [-0.59, 6.22, 43.24], [-7.13, 3.82, 43.24], [-7.73, 1.51, 43.24], [-7.44, 2.66, 41.85], [-5.63, 2.28, 41.67], [-9.24, 3.06, 41.68], [-7.52, 1.29, 40.63], [-7.34, 4.06, 40.64], [-5.72, 0.89, 40.47], [-9.14, 0.89, 39.07], [-5.42, 2.04, 39.07], [-9.45, 3.29, 39.08], [-9.1, -2.71, 37.7], [-7.36, 3.98, 37.5], [-7.54, 1.25, 37.5], [-9.26, 3.07, 36.41], [-5.66, 2.25, 36.46], [-7.48, 2.58, 36.2], [-7.45, -0.65, 35.01], [-7.07, 3.99, 35.03], [-7.78, 1.52, 34.85], [-6.87, 3.66, 33.31], [-5.21, 3.06, 33.19], [-10.03, 2.72, 32.56]], "relaxed_positions_A": [[-6.16, 1.19, 7.04], [-8.22, 2.37, 8.25], [-8.21, 0.0, 10.17], [-6.16, 1.19, 12.16], [-8.22, 2.37, 13.29], [-8.22, 2.37, 16.07], [-6.16, 1.19, 17.21], [-8.22, 0.0, 19.15], [-8.22, 2.37, 21.1], [-6.16, 1.19, 22.23], [-6.16, 1.19, 25.01], [-8.22, 2.37, 26.15], [-8.17, 0.01, 28.02], [-6.23, 1.27, 30.34], [-8.43, 2.42, 31.29], [-2.05, 1.19, 7.04], [-4.11, 2.37, 8.25], [-4.11, 0.0, 10.17], [-2.05, 1.19, 12.16], [-4.11, 2.37, 13.29], [-4.11, 2.37, 16.07], [-2.05, 1.19, 17.21], [-4.11, 0.0, 19.15], [-4.11, 2.37, 21.1], [-2.05, 1.19, 22.23], [-2.05, 1.19, 25.01], [-4.11, 2.37, 26.15], [-4.11, -0.01, 28.13], [-2.14, 1.17, 30.15], [-4.1, 2.56, 31.43], [-4.11, 4.74, 7.04], [-6.16, -1.18, 8.25], [-6.16, 3.56, 10.17], [-4.11, 4.74, 12.16], [-6.16, -1.19, 13.29], [-6.16, -1.19, 16.07], [-4.11, 4.74, 17.21], [-6.16, 3.56, 19.15], [-6.16, -1.19, 21.1], [-4.11, 4.74, 22.23], [-4.11, 4.74, 25.01], [-6.16, -1.19, 26.15], [-6.11, 3.53, 28.1], [-4.02, 4.82, 30.2], [-6.18, -1.17, 31.06], [-8.22, -2.37, 7.04], [0.0, 2.37, 8.25], [-10.27, -3.56, 10.17], [-8.22, -2.37, 12.16], [0.0, 2.37, 13.29], [0.0, 2.37, 16.07], [-8.22, -2.37, 17.21], [0.0, 0.0, 19.15], [0.0, 2.37, 21.1], [-8.22, -2.37, 22.23], [-8.22, -2.37, 25.01], [0.0, 2.37, 26.15], [-0.01, -0.01, 27.98], [-8.18, -2.43, 29.9], [-10.23, -1.2, 30.66], [-0.0, 4.74, 7.04], [-2.05, 5.93, 8.25], [-2.05, 3.56, 10.17], [0.0, 4.74, 12.16], [-2.05, 5.93, 13.29], [-2.05, 5.93, 16.07], [0.0, 4.74, 17.21], [-2.05, 3.56, 19.15], [-2.05, 5.93, 21.1], [0.0, 4.74, 22.23], [0.0, 4.74, 25.01], [-2.05, 5.93, 26.15], [-2.12, 3.56, 28.06], [-10.26, 1.17, 29.79], [-1.54, 6.06, 31.36], [-5.52, -0.72, 53.47], [-2.47, 6.1, 53.45], [-4.0, -0.87, 52.85], [-7.43, -0.87, 51.87], [-3.78, 0.35, 51.54], [-4.23, 5.04, 51.54], [-4.01, -0.86, 50.14], [-2.2, 5.87, 50.04], [-5.81, -0.48, 50.04], [-4.09, 4.87, 48.96], [-3.92, 0.51, 48.96], [-2.3, 4.47, 48.83], [-5.72, 4.47, 47.43], [-1.99, 5.63, 47.43], [-6.02, -0.24, 47.44], [-5.72, 0.91, 46.04], [-3.92, 0.53, 45.87], [-4.1, 4.86, 45.87], [-5.81, -0.47, 44.83], [-2.21, 5.86, 44.84], [-4.01, -0.87, 44.66], [-7.43, -0.87, 43.27], [-3.71, 0.29, 43.27], [-4.31, 5.09, 43.27], [-4.01, -0.87, 41.88], [-2.21, 5.86, 41.7], [-5.81, -0.47, 41.71], [-4.1, 4.87, 40.66], [-3.92, 0.53, 40.67], [-2.3, 4.47, 40.5], [-5.72, 4.47, 39.1], [-1.99, 5.63, 39.1], [-6.02, -0.24, 39.1], [-5.75, 0.92, 37.73], [-3.92, 0.54, 37.57], [-4.09, 4.86, 37.51], [-5.78, -0.46, 36.51], [-2.18, 5.86, 36.48], [-3.97, -0.81, 36.37], [-4.04, 2.83, 35.07], [-3.72, 0.43, 35.0], [-4.29, 5.21, 34.92], [-3.95, -0.69, 33.61], [-2.29, 6.0, 33.32], [-6.72, -1.66, 33.05], [-2.09, 2.84, 53.47], [-9.31, -1.02, 53.45], [-0.57, 2.69, 52.85], [-4.0, 2.69, 51.87], [-0.36, 3.91, 51.54], [-0.81, 1.48, 51.54], [-0.58, 2.69, 50.14], [-9.05, -1.24, 50.04], [-2.39, 3.07, 50.04], [-0.67, 1.32, 48.96], [-0.5, 4.07, 48.96], [-9.14, -2.64, 48.83], [-2.3, 0.91, 47.43], [-8.84, -1.49, 47.43], [-2.6, 3.31, 47.44], [-2.3, 4.47, 46.04], [-0.5, 4.08, 45.87], [-0.68, 1.31, 45.87], [-2.39, 3.09, 44.83], [-9.06, -1.25, 44.84], [-0.59, 2.69, 44.66], [-4.01, 2.69, 43.27], [-0.28, 3.85, 43.27], [-0.89, 1.53, 43.27], [-0.59, 2.69, 41.88], [-9.06, -1.25, 41.7], [-2.39, 3.09, 41.71], [-0.68, 1.31, 40.66], [-0.5, 4.08, 40.67], [-9.15, -2.64, 40.5], [-2.3, 0.91, 39.1], [-8.84, -1.49, 39.1], [-2.6, 3.31, 39.1], [-2.3, 4.5, 37.72], [-0.49, 4.09, 37.54], [-0.66, 1.29, 37.57], [-2.37, 3.06, 36.53], [-9.07, -1.26, 36.47], [-0.58, 2.67, 36.45], [-0.38, 6.19, 34.71], [-0.41, 3.84, 34.93], [-0.9, 1.45, 34.98], [-0.93, 2.67, 33.75], [-9.9, -1.04, 32.71], [-2.48, 2.85, 33.15], [-8.94, 2.84, 53.47], [-5.89, 2.54, 53.45], [-7.42, 2.69, 52.85], [-0.58, 6.25, 51.87], [-7.21, 3.91, 51.54], [-7.65, 1.48, 51.54], [-7.43, 2.69, 50.14], [-5.63, 2.31, 50.04], [-9.24, 3.07, 50.04], [-7.52, 1.32, 48.96], [-7.35, 4.07, 48.96], [-5.72, 0.91, 48.83], [-9.14, 0.91, 47.43], [-5.42, 2.07, 47.43], [-9.45, 3.31, 47.44], [-9.15, -2.65, 46.04], [-7.35, 4.08, 45.87], [-7.52, 1.31, 45.87], [-9.24, 3.09, 44.83], [-5.63, 2.3, 44.84], [-7.44, 2.69, 44.66], [-0.59, 6.25, 43.27], [-7.13, 3.85, 43.27], [-7.73, 1.53, 43.27], [-7.44, 2.69, 41.88], [-5.63, 2.31, 41.7], [-9.24, 3.09, 41.71], [-7.52, 1.31, 40.66], [-7.34, 4.08, 40.67], [-5.72, 0.91, 40.5], [-9.14, 0.91, 39.1], [-5.42, 2.07, 39.1], [-9.45, 3.31, 39.1], [-9.1, -2.69, 37.72], [-7.36, 4.0, 37.53], [-7.54, 1.27, 37.53], [-9.26, 3.08, 36.44], [-5.67, 2.28, 36.48], [-7.48, 2.6, 36.22], [-7.45, -0.62, 35.02], [-7.08, 4.01, 35.05], [-7.78, 1.55, 34.87], [-6.89, 3.69, 33.33], [-5.24, 3.09, 33.22], [-10.03, 2.74, 32.56]], "largest_force_eV_per_A": 0.061}, "notes_on_the_results": {"warnings": ["The slab of SrIn₂P₂ carries a field, by which its levels are put 0.68 eV lower at the interface than in its middle. The values are less sure for that.", "Alone, the slab of SrIn₂P₂ has states deep in its gap, as a face that isn't fully reconstructed does. Its bare levels, the dipole and the work may therefore be far from a real surface's, and so may the line-up where the crystals hardly bond.", "The slab of CdAs₂O₆ carries a field, by which its levels are put 0.31 eV lower at the interface than in its middle. The values are less sure for that.", "In r²SCAN's narrower gaps the two crystals' bands overlap, so charge that passes between them may make the offsets too small.", "The joined cell has rearranged, moving an atom of O in CdAs₂O₆ by 1.5 Å, and another search could end elsewhere.", "The crystals have begun to react or mix, and the values include that. These atoms have lost at least half of their shortest bonds to their own crystal, and are bonded to the other: 1 O of CdAs₂O₆ (from As to In).", "Alone, the slab of CdAs₂O₆ has rearranged, moving an atom of O by 1.3 Å. Its bare levels are that slab's, and the work is measured against it."]}, "run_times": ["structure search with the learned potential PET-MAD and D3 (210 atoms): 731 s on 16 vCPUs (AMD EPYC).", "r²SCAN+rVV10 potentials and edges of a bulk crystal in our DFT code, 2 runs (9 to 10 atoms): 6 to 7 s each on 16 vCPUs (AMD EPYC, Intel Xeon).", "HSE06 band edges of a bulk crystal in our DFT code, 2 runs (9 to 10 atoms): 7 to 12 s each on 16 vCPUs (AMD EPYC).", "r²SCAN+rVV10 relaxation of a slab in our DFT code, 3 runs (75 to 210 atoms): 330 to 2,075 s each on 16 vCPUs (Intel Xeon).", "r²SCAN+rVV10 single point of a slab in our DFT code, 3 runs (75 to 210 atoms): 81 to 378 s each on 16 vCPUs (AMD EPYC, Intel Xeon)."]}